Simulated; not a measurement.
{"formula": "Ti2Se9", "space_group": "P-1", "property": "band gap", "method": {"name": "HSE06, without phonons or spin–orbit coupling, but for the values that name the coupling", "program": "dft", "known_error": "In our tests on 150 semiconductors to which it gave 1 to 4 eV, HSE06 missed the measured gap by 0.3 eV on average, and was up to about 1 eV too narrow in ionic ones."}, "notes": ["HSE06's band edges were sought on its k-mesh, at points where the ground state's bands lie at or near their edges, and where its own levels pointed to a narrower gap. So a place that symmetry doesn't fix is usually taken from those bands, and is only rough.", "Coordinates of k are in the reciprocal axes of the conventional cell."], "values": {"band_gap_eV": 1.4, "gap_type": "indirect", "valence_top_at": "near k = (0.31, 0.05, −0.36)", "conduction_bottom_at": "Γ", "least_direct_gap_eV": 1.45, "least_direct_gap_at": "near k = (0.31, 0, −0.31)", "band_gap_with_spin_orbit_eV": 1.39}, "structure": {"cell": {"a": 8.189, "b": 8.294, "c": 8.43, "alpha": 97.52, "beta": 95.21, "gamma": 91.06}, "sites": [["Ti", "2i", 0.0893, 0.1491, 0.1152], ["Ti", "2i", 0.4052, 0.3899, 0.3499], ["Se", "2i", 0.052, 0.5897, 0.7731], ["Se", "2i", 0.0812, 0.8414, 0.1611], ["Se", "2i", 0.1125, 0.281, 0.4156], ["Se", "2i", 0.1638, 0.0224, 0.8252], ["Se", "2i", 0.2258, 0.4277, 0.0881], ["Se", "2i", 0.3116, 0.6641, 0.508], ["Se", "2i", 0.4079, 0.0942, 0.1949], ["Se", "2i", 0.468, 0.3154, 0.6459], ["Se", "2i", 0.4758, 0.6923, 0.9214]], "relaxed_in": "r²SCAN+rVV10", "starting_structure": "a guess, made by putting other elements into another crystal's structure, and relaxing or resizing it with learned potentials"}, "ground_state": {"method": "r²SCAN+rVV10", "program": "dft", "energy_above_hull_meV_per_atom": 26, "band_gap_eV": 0.77, "magnetic_order": "none"}, "notes_on_the_results": {"notes": ["The gap with spin–orbit coupling is HSE06's, less the 0.01 eV that the coupling takes from the gap in r²SCAN on this structure."]}, "run_times": {"this_property": ["HSE06 single point with band energies (22 atoms, 24 k-points, bands at 7 k-points): 64 s on 32 vCPUs (AMD EPYC).", "r²SCAN single point (22 atoms, 16 k-points): 36 s on 4 vCPUs (AMD EPYC).", "r²SCAN single point (22 atoms, 90 k-points): 25 s on 16 vCPUs (AMD EPYC).", "r²SCAN single point with band energies, 3 runs (22 atoms, 48 k-points): from 19 s (bands at 15 k-points) to 44 s (bands at 145 k-points) on 16 vCPUs (AMD EPYC), summing to 94 s.", "r²SCAN+SOC single point with band energies (22 atoms, 36 k-points, with a search for the band edges over many further k-points): 71 s on 16 vCPUs (AMD EPYC).", "Together these used 87 vCPU-minutes.", "Of these, the runs added for a study of the band edges with spin–orbit coupling (methods run: r²SCAN, r²SCAN+SOC) used 53 vCPU-minutes.", "A calculation may also rest on runs that weren't added for it."]}}